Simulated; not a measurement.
{"formula": "Y7Co2S2", "space_group": "Imm2", "property": "plasma frequency and Fermi velocity", "method": {"name": "r²SCAN", "program": "The DFT code and BoltzTraP2 26.3.1", "known_error": "In our tests on 28 metals, its plasma frequencies missed the measured ones by 13% in the median and were mostly too high, most of all in the magnets Fe and FeSn, at 1.7 and 2.6 times the measured."}, "notes": ["BoltzTraP2 interpolated the bands from 507 irreducible k-points. The sums over the Fermi surface are at 300 K, without spin–orbit coupling. The plasma frequency is Drude's, unscreened. All electrons are taken to have one mean free path λ, which isn't calculated. Correlations that make electrons heavier are left out.", "These are the figures of the magnetic order that is given, and can change much with that order.", "The remaining notes are on the crystal's structure and ground state.", "r²SCAN can give a metal moments that are too large, or that the real one lacks, and can choose the wrong order."], "values": {"plasma_frequency_eV": 1.02, "rms_fermi_velocity_1e5_m_per_s": 1.26, "resistivity_times_mean_free_path_1e-16_ohm_m2": 67.3, "lowest_plasma_frequency_eV": 0.58, "highest_plasma_frequency_eV": 1.42, "resistivity_times_mean_free_path_along_best_axis_1e-16_ohm_m2": 39.0, "resistivity_times_mean_free_path_along_worst_axis_1e-16_ohm_m2": 136}, "structure": {"cell": {"a": 3.733, "b": 15.201, "c": 9.265}, "sites": [["Y", "2a", 0, 0, 0], ["Y", "4d", 0, 0.1186, 0.3888], ["Y", "4d", 0, 0.3118, 0.5966], ["Y", "4d", 0, 0.3707, 0.2375], ["Co", "4d", 0, 0.2415, 0.8859], ["S", "2a", 0, 0, 0.6333], ["S", "2b", 0, 0.5, 0.7385]], "relaxed_in": "r²SCAN", "starting_structure": "a guess, made by putting other elements into a known structure and scaling its cell"}, "ground_state": {"method": "r²SCAN", "program": "dft", "energy_above_hull_meV_per_atom": 68, "magnetic_order": "antiferromagnetic"}, "notes_on_the_results": {"notes": ["The plasma frequency is 1.42 eV along a, 0.87 along c and 0.58 along b, with a root mean square of 1.02. On their own k-mesh, these sums have 0.60 states per eV and atom at the Fermi level.", "The resistivity times λ is 39.0 × 10⁻¹⁶ Ω m² along a, 86.8 along c and 136 along b, with a harmonic mean of 67.3."]}, "run_times": {"this_property": ["r²SCAN single point with band energies, 8 runs (22 atoms, 192 k-points, spin-polarised): from 2.0 min (bands at 40 k-points) to 18 min (bands at 320 k-points) on 16 vCPUs (Intel Xeon), summing to 65 min.", "BoltzTraP2, band interpolation and Boltzmann transport, 4 runs (22 atoms): from 4 s (24 bands, 40 irreducible k-points) to 7 s (28 bands, 507 irreducible k-points) on 4 vCPUs (AMD EPYC), summing to 19 s.", "Together these used 17 vCPU-hours."]}}